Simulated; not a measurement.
{"film": "amorphous In–Ga–Zn oxide (In:Ga:Zn = 10:1:1)", "defect": "one added O", "series": "Added O atoms in amorphous In–Ga–Zn oxide (In:Ga:Zn = 10:1:1), from site to site", "method": "Plane-wave PAW DFT in our DFT code, at the one k-point (¼, ¼, ¼) and at the film's own fixed lattice. r²SCAN found the structures, with the middle of a smooth cutoff at 330 eV in the searches and then at 540 eV. HSE06, DD-PBE0 and HISS are single points at those structures, at 510 eV. DD-PBE0 has 1/ε∞ = 0.25 of exact exchange, by the film's calculated ε∞, and HISS is a double range-separated hybrid. An even number of electrons was relaxed without spin, and then tested for a lower magnetic state in r²SCAN, but in the hybrids only at a peroxide's saddles with a narrow gap. \"HSE06, relaxed\" is no single point, but has each structure converged again in HSE06. At each charge DFT relaxed starting structures about the site. Where a first round of those gave a form of the wanted sort, with an even number of electrons, a learned potential proposed more. The lowest form of that sort was taken, which needn't be the lowest in the cell. Where hops were searched, it then settled, step by step, into any lower minimum that it reaches with its charge kept, either over less than 0.2 eV or, if that minimum is no hop away, by a way no higher than its lowest hop. The film wasn't annealed about it. At −2 the added O is an oxide ion like the rest, and is taken to be the one that is left over when all O are matched to the perfect film's sites by the least movement. At 0 two O are bonded, as a peroxide. The first starts lay within about 3.5 Å of the chosen O, and were followed wherever they relaxed to. The charge −1, which has one hole within 4.2 Å of the added O, was searched from their forms. A single hole counts as trapped if two atoms have at least 0.45 of its spin in r²SCAN, by Hirshfeld's moments. r²SCAN tends to spread a hole, and to distort the film too little about it. It may find none where a hybrid would, and the hybrids' single points may bind one too weakly. That, or a missed form, would make the correlation energy U too low. So a hole was also relaxed in HSE06 directly, with the metals pushed back from one O near the defect, and the spin set there. It began from r²SCAN's lowest minimum, or from the form with no hole, and r²SCAN's starts may include its result. In \"HSE06, relaxed\", levels and comparisons between sites take the lower of the two forms, unless that hole went over 4.2 Å away. Where it's over 0.1 eV the lower, those comparisons leave out the other methods' values that involve this charge, as a film's means always do. They leave out those values in every method where HSE06's hole didn't stay at the defect, and r²SCAN's lies over 0.2 eV above one that spread or went elsewhere. A hop moves the defect by over 1.5 Å, or changes which anions are bonded to each other. It keeps its charge all the way, and in r²SCAN has a barrier back of at least 0.15 eV. Ways on which the charge leaves for a band weren't aimed at, and don't count. An oxide ion often moves by pushing on the next, so any O within 3 Å of it may make that move. But where the spare's own place moves no more than 1.5 Å, it's called a rearrangement, and isn't ranked among the ion's hops. A peroxide's paths were searched without spin, so a lower one on which its two holes part would be missed. A hop's barrier is r²SCAN's highest saddle over the start, with no zero-point energy or correction for images. Where it has several, those within 0.1 eV of that one were tested too, and some lower ones, as where its prefactor is large. So was every saddle at which a peroxide's bond is over 1.6 Å long, or shared with a third O, as the hybrids raise those. Its rate adds the waiting time over any of them that lengthens the wait by a quarter or more in some method. An untested one may still be the slowest. A rate is along that one way, and counts no time in any minimum but the start. A hop's end may fall further. A single hop may be undone, so these aren't the activation energies of diffusion. Climbing-image nudged elastic bands (NEBs) ran towards the likeliest neighbouring minima. A saddle was sought at each hump, and any that converged was relaxed down both sides, until saddles, or NEBs with no hump, joined the two ends, or a few rounds had run. The lowest hops found are given, with each sort of end in turn. Rates are from harmonic transition-state theory with quantum modes and no thermal expansion, times Skodje and Truhlar's tunnelling factor for a parabolic barrier. A prefactor is one saddle's rate divided by exp(−barrier/kT), so it includes the zero-point energy, which the barrier leaves out. Every method's rate has r²SCAN's prefactor, in which any other mode within 15 cm⁻¹ of zero counts as 15. The modes are the whole cell's, at the lower cutoff. Structures and charges are r²SCAN's. A way that was still unjoined after a few rounds of NEBs was dropped, unless those put it under every joined hop, in which case more were run. In, Ga and Zn count as bonded to O, F or N within 2.65, 2.35 and 2.5 Å, and to Cl within 0.35 more. Two anions are bonded within 2.1 Å, or 2.3 with Cl. A metal's count of O leaves out an added O₂. Its bond to O is broken or made if it passes that length by 0.15 Å on both sides.", "film's_making": "The film is modelled by 7 cubic, periodic and stoichiometric cells of 177 atoms, with no surface and no hydrogen of their own. A learned potential cooled each from a melt, at 30 K/ps from 1,900 to 700 K, at no pressure. Most compositions were cooled more slowly, but those like this one then tend to crystallise. 1 more of this film's cells was dropped for beginning to crystallise. r²SCAN relaxed the cells to zero pressure, though a cube keeps a shear stress of about 1 GPa, and aged them: it put a vacancy (neutral, and +2) or a proton at each O, or a hydride beside each metal atom, relaxed, undid that and relaxed again, and kept any form that was over 0.04 eV lower with no O–O or metal–metal bond. A wider search can still find lower ones. A sputtered or ALD film isn't made so, and its structure may differ.", "known_errors": "At 14 sites of seven such defects in two compositions, r²SCAN's search was repeated with about twice the starts and paths. Two, of F and Cl in an O's place, found lower starts and hadn't ended. Of the others' 14 lowest barriers, eight stayed within 0.05 eV, and six fell, by 3 to 23%, so a lower hop is often missed. Converged again in cells four times as large, in r²SCAN at the lower cutoff, 13 barriers moved by 0.06 eV (root mean square; 4% of their mean), and one of them by about 20%. Another, which moves 26 atoms, didn't converge there. At the same structures, 94 r²SCAN barriers, none of them O₂'s, differed in VASP by 0.05 eV (root mean square; 4% of their mean), and the oxide ion's by 9%. Against the RPA at the same structures, 131 barriers of F, Cl, N₂ and the oxide ion differed by 8% in r²SCAN, 4% in HSE06, 5% in DD-PBE0 and 14% in HISS (root mean squares, over their mean of 1.3 eV). But 31 of a peroxide were on average 5% under the RPA's in r²SCAN, and 28% over it in HSE06, 33% in DD-PBE0 and 55% in HISS. These defects' prefactors weren't tested, and nor was the harmonic approximation.", "lab_check": "We know of no measured barrier or rate that is surely this defect's, so these values are unchecked.", "cell": {"atoms": "In60 Ga6 Zn6 O105", "side_Å": 13.35, "film's_density_g/cm³": 6.57}, "site": "cell 5, site 167, an O that was chosen at random, apart from its cell's others", "charges": [{"charge": "−2", "start": {"it_is": "an oxide ion", "its_anions": [{"atom": "O", "its_metals_(and_how_many_O_each_has)": "Zn at 2.03 Å (5 O), In at 2.17 Å (6 O), In at 2.35 Å (6 O), In at 2.38 Å (6 O)", "Bader_charge_e": -1.3}]}, "search": "22 relaxations at neighbouring places, 16 NEBs and 17 saddles, some of which may be the same", "hops": [{"hop": "the spare oxide ion moves on", "the_spare's_place_moves,_whichever_O_takes_it,_by_Å": 5.85, "saddles_on_the_way": 2, "film's_change": {"furthest_move": "O by 2.33 Å", "move_over_0.5_Å": "6 O", "bonds_broken": "8 In–O", "bonds_made": "9 In–O"}, "saddle": {"its_unstable_mode_moves_most": "O", "moving_O's_metals": "In at 2.10 Å (6 O), In at 2.11 Å (5 O), In at 2.25 Å (6 O)", "atoms_within_3.5_Å_of_the_moving_O_xyz": "O 0.00 0.00 0.00; In -1.92 0.82 -0.25; In 0.97 -1.80 -0.50; In 0.94 1.82 0.93; O -0.48 2.49 -0.58; In 0.32 1.55 -2.34; O -0.31 1.26 2.56; O 1.84 -1.73 1.48; O 1.94 -0.66 -2.12; In 0.45 -0.76 2.85; O -0.87 -2.76 -0.84; O 2.80 1.26 0.21; O -2.39 -0.12 -2.03; O -3.05 -0.37 1.26", "imaginary_wavenumber_cm⁻¹": 123}, "end": {"it_is": "an oxide ion", "its_anions": [{"atom": "O", "its_metals_(and_how_many_O_each_has)": "In at 2.03 Å (6 O), In at 2.08 Å (6 O), In at 2.10 Å (6 O)", "Bader_charge_e": -1.28}]}, "end_over_the_start_eV": {"r²SCAN": 0.4, "HSE06": 0.4, "DD-PBE0": 0.41, "HISS": 0.51, "HSE06, relaxed": 0.38}, "barrier_eV": {"r²SCAN": 1.28, "HSE06": 1.26, "DD-PBE0": 1.27, "HISS": 1.35, "HSE06, relaxed": 1.21}, "barrier's_range_across_methods": {"eV": 0.14, "percent_of_their_mean": 11}, "zero-point_change_eV": 0.01, "rates": {"100 °C": {"prefactor_THz": 3.4, "log10_of_the_rate_per_second": {"r²SCAN": -4.8, "HSE06": -4.5, "DD-PBE0": -4.6, "HISS": -5.7, "HSE06, relaxed": -3.8}, "range_in_decades": 1.9}, "250 °C": {"prefactor_THz": 3.7, "log10_of_the_rate_per_second": {"r²SCAN": 0.2, "HSE06": 0.4, "DD-PBE0": 0.3, "HISS": -0.5, "HSE06, relaxed": 0.9}, "range_in_decades": 1.4}, "400 °C": {"prefactor_THz": 3.8, "log10_of_the_rate_per_second": {"r²SCAN": 3.0, "HSE06": 3.1, "DD-PBE0": 3.1, "HISS": 2.4, "HSE06, relaxed": 3.5}, "range_in_decades": 1.1}}}, {"hop": "the spare oxide ion moves on", "the_spare's_place_moves,_whichever_O_takes_it,_by_Å": 6.36, "saddles_on_the_way": 3, "film's_change": {"furthest_move": "O by 2.79 Å", "move_over_0.5_Å": "6 O, 1 Zn and 3 In", "bonds_broken": "8 In–O", "bonds_made": "8 In–O, 1 Ga–O and 1 Zn–O"}, "saddle": {"its_unstable_mode_moves_most": "O", "moving_O's_metals": "Zn at 2.04 Å (5 O), In at 2.20 Å (6 O), Zn at 2.34 Å (5 O), In at 2.44 Å (6 O)", "atoms_within_3.5_Å_of_the_moving_O_xyz": "O 0.00 0.00 0.00; Zn -1.06 -1.28 1.19; In -0.10 -1.47 -1.64; Zn 0.38 1.83 -1.41; In -1.27 1.46 1.47; O 1.31 0.19 -2.22; O -2.61 -0.06 0.70; In 2.60 -0.30 -0.64; O -0.53 2.77 0.08; In -2.51 0.52 -1.28; O 1.67 -2.31 -0.77; O -1.50 -2.60 -0.31; O -1.03 -0.23 2.93; O 0.09 -2.69 2.04", "imaginary_wavenumber_cm⁻¹": 84}, "end": {"it_is": "an oxide ion", "its_anions": [{"atom": "O", "its_metals_(and_how_many_O_each_has)": "Ga at 2.02 Å (5 O), In at 2.10 Å (5 O), In at 2.14 Å (5 O), In at 2.35 Å (5 O)", "Bader_charge_e": -1.31}]}, "end_over_the_start_eV": {"r²SCAN": 0.25, "HSE06": 0.3, "DD-PBE0": 0.31, "HISS": 0.43, "HSE06, relaxed": 0.27}, "barrier_eV": {"r²SCAN": 1.35, "HSE06": 1.42, "DD-PBE0": 1.43, "HISS": 1.65, "HSE06, relaxed": 1.4}, "barrier's_range_across_methods": {"eV": 0.3, "percent_of_their_mean": 21}, "zero-point_change_eV": -0.03, "rates": {"100 °C": {"prefactor_THz": 4.8, "log10_of_the_rate_per_second": {"r²SCAN": -5.5, "HSE06": -6.6, "DD-PBE0": -6.7, "HISS": -9.6, "HSE06, relaxed": -6.2}, "range_in_decades": 4.0}, "250 °C": {"prefactor_THz": 4.1, "log10_of_the_rate_per_second": {"r²SCAN": -0.4, "HSE06": -1.1, "DD-PBE0": -1.2, "HISS": -3.2, "HSE06, relaxed": -0.9}, "range_in_decades": 2.9}, "400 °C": {"prefactor_THz": 3.8, "log10_of_the_rate_per_second": {"r²SCAN": 2.5, "HSE06": 1.9, "DD-PBE0": 1.9, "HISS": 0.3, "HSE06, relaxed": 2.1}, "range_in_decades": 2.2}}}], "barriers_of_the_other_hops_that_were_found,_in_r²SCAN_at_the_lower_cutoff_eV": [1.45, 1.62, 2.35], "notes": ["In r²SCAN, HSE06, HISS and relaxed HSE06, another charge's lowest form lies under the top of every hop that was found, so it may sooner change its charge. Doing so in place may take more."]}, {"charge": "0", "start": {"it_is": "a peroxide ion", "bonds": ["O–O at 1.494 Å"], "its_anions": [{"atom": "O", "its_metals_(and_how_many_O_each_has)": "Zn at 2.00 Å (5 O), In at 2.14 Å (5 O)", "Bader_charge_e": -0.72}, {"atom": "O", "its_metals_(and_how_many_O_each_has)": "In at 2.17 Å (6 O), In at 2.41 Å (5 O)", "Bader_charge_e": -0.69}]}, "search": "36 relaxations at neighbouring places, 14 NEBs and 17 saddles, some of which may be the same", "hops": [{"hop": "the O–O bond passes to another pair of O", "saddles_on_the_way": 1, "film's_change": {"furthest_move": "O by 2.51 Å", "move_over_0.5_Å": "3 O", "bonds_broken": "3 In–O and 1 Zn–O", "bonds_made": "4 In–O"}, "saddle": {"its_unstable_mode_moves_most": "O", "bonds": ["O–O at 1.942 Å", "O–O at 1.972 Å"], "its_anions": [{"atom": "O", "its_metals_(and_how_many_O_each_has)": "In at 2.09 Å (5 O), In at 2.19 Å (6 O)", "Bader_charge_e": -0.7}, {"atom": "O", "its_metals_(and_how_many_O_each_has)": "In at 2.18 Å (6 O), In at 2.19 Å (6 O), In at 2.29 Å (6 O)", "Bader_charge_e": -1.03}, {"atom": "O", "its_metals_(and_how_many_O_each_has)": "Zn at 1.95 Å (4 O), In at 2.17 Å (6 O), In at 2.27 Å (5 O)", "Bader_charge_e": -1.01}], "moving_O's_metals": "In at 2.09 Å (5 O), In at 2.19 Å (6 O)", "atoms_within_3.5_Å_of_the_moving_O_xyz": "O 0.00 0.00 0.00; O 0.63 1.73 0.62; O -0.09 -1.95 -0.26; In 1.61 -0.99 0.90; In -1.40 1.17 1.21; Zn 0.23 -1.51 -2.13; In 1.85 1.48 -1.30; O 1.17 0.04 -2.69; O -1.82 -0.56 2.43; O -1.90 -0.03 -2.48; O 3.10 0.50 0.30; O 1.24 -0.60 2.86; O 0.06 2.66 -2.03; O -3.23 0.93 0.25; Ga -3.24 -0.09 -1.26", "imaginary_wavenumber_cm⁻¹": 296}, "end": {"it_is": "a peroxide ion", "bonds": ["O–O at 1.520 Å"], "its_anions": [{"atom": "O", "its_metals_(and_how_many_O_each_has)": "In at 2.25 Å (6 O), In at 2.29 Å (7 O), In at 2.48 Å (6 O)", "Bader_charge_e": -0.71}, {"atom": "O", "its_metals_(and_how_many_O_each_has)": "In at 2.22 Å (5 O), In at 2.24 Å (7 O), In at 2.35 Å (6 O)", "Bader_charge_e": -0.73}]}, "end_over_the_start_eV": {"r²SCAN": 0.18, "HSE06": 0.21, "DD-PBE0": 0.21, "HISS": 0.22, "HSE06, relaxed": 0.2}, "barrier_eV": {"r²SCAN": 1.06, "HSE06": 1.46, "DD-PBE0": 1.48, "HISS": 1.81, "HSE06, relaxed": 1.45}, "barrier's_range_across_methods": {"eV": 0.76, "percent_of_their_mean": 52}, "zero-point_change_eV": -0.04, "rates": {"100 °C": {"prefactor_THz": 20.0, "log10_of_the_rate_per_second": {"r²SCAN": -0.9, "HSE06": -6.5, "DD-PBE0": -6.7, "HISS": -11.2, "HSE06, relaxed": -6.3}, "range_in_decades": 10.2}, "250 °C": {"prefactor_THz": 17.0, "log10_of_the_rate_per_second": {"r²SCAN": 3.1, "HSE06": -0.9, "DD-PBE0": -1.1, "HISS": -4.2, "HSE06, relaxed": -0.8}, "range_in_decades": 7.3}, "400 °C": {"prefactor_THz": 16.0, "log10_of_the_rate_per_second": {"r²SCAN": 5.3, "HSE06": 2.2, "DD-PBE0": 2.1, "HISS": -0.4, "HSE06, relaxed": 2.3}, "range_in_decades": 5.7}}}], "barriers_of_the_other_hops_that_were_found,_in_r²SCAN_at_the_lower_cutoff_eV": [1.22, 1.22, 1.39, 1.53, 1.63], "notes": ["In r²SCAN, HSE06, DD-PBE0, HISS and relaxed HSE06, another charge's lowest form lies under the top of every hop that was found, so it may sooner change its charge in a film that has free electrons. Doing so in place may take more."]}], "note_on_the_runs": "A run of rough relaxations has up to four, with the time of all and the steps of the longest.", "run_times": ["rough r²SCAN relaxations of a search, in our DFT code, 15 runs (178 atoms): 519 to 1,723 s each on 4 vCPUs (AMD EPYC, Intel Xeon).", "rough r²SCAN bands, with their saddles and descents, in our DFT code, 30 runs (178 atoms): 271 to 6,367 s each on 4 vCPUs (AMD EPYC, AMD EPYC 9755, Intel Xeon).", "r²SCAN saddle search and single point, in our DFT code, 3 runs (178 atoms): 571 to 624 s each on 8 vCPUs (AMD EPYC 9755, Intel Xeon).", "single points in HSE06, DD-PBE0, HISS, with the search for lower states, in our DFT code, 6 runs (178 atoms): 40 to 63 s each on one H100.", "HSE06 saddle search and single point, in our DFT code, 3 runs (178 atoms): 37 to 51 s each on one H100.", "r²SCAN relaxation and single point, in our DFT code, 3 runs (178 atoms): 240 to 486 s each on 8 vCPUs (AMD EPYC 9755, Intel Xeon).", "HSE06 relaxation and single point, in our DFT code, 3 runs (178 atoms): 23 to 29 s each on one H100.", "the whole cell's rough r²SCAN force constants, by finite differences, in our DFT code, 5 runs (178 atoms): 247 to 261 s each on one H100."]}